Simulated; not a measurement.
{"reaction": "Ru(cyclo[CHCHCHCHN])(EtCp) + Si(O)(OSiH3)3 → Ru(cyclo[C(CHCH3)CHCHCHCH])(cyclo[CHCHCHCHN]) + Si(OH)(OSiH3)3", "site": "Si(O)(OSiH3)3 stands for a non-bridging oxygen, which is an Si–O radical. The surface is silica.", "what": "Abstraction. It breaks C–H, and makes O–H.", "abbreviations": {"EtCp": "ethylcyclopentadienyl, C7H9"}, "about": "In area-selective deposition, unwanted growth often starts at a few sites or flaws of the surface that should stay bare. This is one first reaction at such a site, of a precursor, a fragment of one, an inhibitor, a co-reactant or a by-product. The second reactant is a small molecule that stands for one site of a surface, and its other groups only cap the bonds that would go on into the solid. It's free in the gas, so it lacks the solid's stiffness, crowding and neighbouring sites, and a cap that bends round and binds can set a value or a trend. Each molecule is taken as a monomer, though some dimerise, as many of Al's do. The entropies and rates are those of two free molecules, so they don't give a chance of sticking to a surface. The reaction was listed by rule, so the same pair may react faster in another way, and its molecules may never have been made. A complex may be held by a cap, and needn't be the lowest. Formulas show which atoms were joined at the start, and no multiple bonds.", "method": {"program": "PySCF 2.15.1, in Gaussian basis sets with density fitting. Elements beyond Kr have scalar-relativistic core potentials, and lighter ones no relativity.", "search": "The learned potential OrbMol-v2 searched each molecule's shapes, conformers and spins. It sought the path from random guesses with the bonds half made, and by drawing the free molecules together, and followed each saddle down on both sides. Isomers of one complex are taken to interconvert freely.", "structures": "The lowest few forms of each molecule and the lowest path's saddles were relaxed in ωB97X-D3(BJ), in def2-TZVP with def2-SVP on C and H. So were that path's intermediates, and the reactants' complex and the deepest one where the potential binds them by over 34 kJ/mol, in one whole spin. That functional also gave the harmonic vibrations (by finite differences), the dipoles, the Mayer bond orders and the Hirshfeld charges, whose free atoms are spherical, spin-restricted Hartree–Fock ones.", "energies": "Single points on those structures in def2-TZVPD, with no counterpoise correction. ωB97M-V is the main method, and each molecule has the spin that is lowest in it. Open shells are unrestricted, and so is a singlet saddle, pair's complex or molecule with a partly filled d shell, where ωB97X-D3(BJ) finds that lower. Those states were tested for stability only in that functional, from which the others start. The d⁰ molecules of Cr, Ru and Os were tested too, unless a doubt says otherwise, but are taken as open shells only where all four functionals prefer that by 8 kJ/mol or more, since exact exchange favours it. Other singlet molecules are restricted and untested. r²SCAN has no exact exchange, and usually puts barriers too low. Spin–orbit coupling is left out, but for the levels of free O, OH and halogen atoms, which are from separate first-order PBE0 runs in our DFT code.", "thermal_terms": "Ideal gases at 1 bar, of rigid rotors with unscaled harmonic vibrations, each in one conformer. The entropy of modes under about 100 cm⁻¹ is damped by Grimme's formula. All the methods share these terms.", "rates": "Transition-state theory from the free reactants over each saddle, with Eckart's tunnelling. That is in series with their meeting, as hard spheres 5 Å across, and with the products' parting, by detailed balance with such a meeting (or for a single product, with its falling apart at kT/h). They're forward rates, in the limit of high pressure, with any complex in a steady state. An error of 10 kJ/mol changes one eightfold at 300 °C. The shared entropies' error can be tenfold too, and isn't in the spread."}, "known_errors": ["Against measurements on small molecules, ωB97M-V missed three of our five marks. Its reaction enthalpies are off by 7 kJ/mol on average (8%) in 27 cases with no transition metal, which passed, and by 20 (24%) in 14 with one, which missed. Its 16 rates of abstraction are off threefold on average, which passed. Its 12 other rates are off twentyfold, and their changes between like cases by 106%, which missed. The worst are its only two of transition metals: Ti(NMe2)4 with NH3 is ten million times too slow, for no known reason, and Fe(CO)4 with H2, which changes spin, 20,000 times too fast. Its 20 activation energies are off by 7 kJ/mol (42%), which missed. In that order CCSD(T), which lacks that Ti case, is off by 6%, 16%, elevenfold, eightfold and 21%. Four more cases have no calculated rate. Nearly all the rates are of silanes and germanes, and none is of Mo, W, Ru, Rh or Ir, nor of an exchange between centres, a silylation, an addition to an oxo or a transfer of O.", "In 47 random cases with a rate, most of them small, a separate search from other random starts gave one over ten times higher in 1 (2%), by 300,000 times, and over ten times lower in 2.", "DFT refines only the potential's lowest saddle for a stage, unless that fails. ", "No site's model was checked against a measurement on a surface. So a small difference between two sites may be chance."], "molecules": {"Ru(cyclo[CHCHCHCHN])(EtCp)": {"spin": "singlet", "reacting_bonds": ["C–H 1.10 Å, order 0.94"], "charges_e": ["Ru +0.31", "C -0.07"], "dipole_D": 1.69, "symmetry_number": 1}, "Si(O)(OSiH3)3": {"spin": "doublet", "dipole_D": 1.33, "symmetry_number": 1}, "Ru(cyclo[C(CHCH3)CHCHCHCH])(cyclo[CHCHCHCHN])": {"spin": "doublet", "charges_e": ["Ru +0.31"], "dipole_D": 1.7, "symmetry_number": 1}, "Si(OH)(OSiH3)3": {"spin": "singlet", "reacting_bonds": ["O–H 0.96 Å, order 0.93"], "charges_e": ["O -0.31"], "dipole_D": 0.85, "symmetry_number": 1}}, "reaction_enthalpy_at_298_K_kJ_mol": {"ωB97M-V": -125.8, "PW6B95-D3(BJ)": -128.8, "PBE0-D3(BJ)": -130.8, "r²SCAN-D4": -137.5, "range": "11.7 kJ/mol, 9% of their mean size", "signs": "agree"}, "of_which_zero_point_kJ_mol": -7.1, "reaction_entropy_at_298_K_J_mol_K": 5.3, "ωB97M-V_reaction_free_energy_at_1_bar_kJ_mol": {"100 °C": -127.9, "200 °C": -128.8, "300 °C": -130.0, "400 °C": -131.3}, "paths": [{"whole_spin": "doublet", "tries": 88, "path": "The lowest found. A lower one may exist.", "stages": [{"no_barrier": "On the potential the free reactants can fall together into the products' complex with no barrier. ωB97X-D3(BJ) single points at 18 places on that approach, from -1 to -146 kJ/mol over those molecules in their lowest spins, show none over 4 kJ/mol, though one between two of them wouldn't show, and that functional and basis tend to bind more than ωB97M-V does."}], "lowest_complexes_found": [{"what": "the products' complex", "enthalpy_over_the_free_reactants_at_298_K_kJ_mol": {"ωB97M-V": -188.6, "PW6B95-D3(BJ)": -190.4, "PBE0-D3(BJ)": -197.8, "r²SCAN-D4": -199.6, "range": "11.0 kJ/mol, 6% of their mean size", "signs": "agree"}, "entropy_at_298_K_J_mol_K": -213.3, "parting": ["C–H 4.56 Å, order 0.00"], "forming": ["O–H 1.00 Å, order 0.90"], "charge_on_the_first_reactants_atoms_e": 0.29, "spin_on_them": 0.99}, {"what": "the reactants' complex", "enthalpy_over_the_free_reactants_at_298_K_kJ_mol": {"ωB97M-V": -121.6, "PW6B95-D3(BJ)": -122.1, "PBE0-D3(BJ)": -118.0, "r²SCAN-D4": -135.6, "range": "17.6 kJ/mol, 14% of their mean size", "signs": "agree"}, "entropy_at_298_K_J_mol_K": -226.3, "parting": ["C–H 1.10 Å, order 0.92"], "forming": ["O–H 2.60 Å, order 0.00"], "other_bonds_between_the_two": ["Ru–O 2.07 Å, order 0.49"], "charge_on_the_first_reactants_atoms_e": 0.56, "spin_on_them": 0.89}]}], "rates": {"no_saddle": "The methods enter only by the reaction's free energy, so their agreement says nothing of the rate's error.", "°C": [100, 200, 300, 400], "log10_rate_constant_cm3_per_molecule_and_s": {"hard spheres": [-9.7, -9.6, -9.6, -9.5]}, "ωB97M-V_log10_chance_per_collision": [0.0, 0.0, 0.0, 0.0], "ωB97M-V_limited_at_300_°C_by": "the reactants' meeting, so this is only a ceiling, and the need to line up can make the real rate far lower"}, "run_times": ["search over shapes, conformers and spins, with the learned potential OrbMol-v2, 2 runs (25 to 26 atoms): 154 to 200 s each on 16 vCPUs (AMD EPYC).", "ωB97X-D3(BJ) relaxations and vibrations, and single points in four functionals, in PySCF, 2 runs (25 to 26 atoms): 8,035 to 10,724 s each on 8 vCPUs (AMD EPYC, Intel Xeon).", "search over shapes, conformers and spins, with the learned potential OrbMol-v2, 2 runs (17 to 18 atoms): 46 to 70 s each on 4 vCPUs (AMD EPYC, Intel Xeon).", "ωB97X-D3(BJ) relaxations and vibrations, and single points in four functionals, in PySCF, 2 runs (17 to 18 atoms): 841 to 2,027 s each on 16 vCPUs (AMD EPYC, Intel Xeon).", "search for a reaction's path, with the learned potential OrbMol-v2 (43 atoms): 1,276 s on 16 vCPUs (Intel Xeon).", "ωB97X-D3(BJ) single points along a path, in PySCF (43 atoms): 14,336 s on 32 vCPUs (AMD EPYC).", "ωB97X-D3(BJ) relaxation of a complex, its vibrations, and single points in four functionals, in PySCF, 2 runs (43 atoms): 34,462 to 35,049 s each on 32 vCPUs (AMD EPYC)."]}